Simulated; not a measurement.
{"material": "Pm-3n W(100) on P6₃mc ZnO(10-10)", "family": "metals on semiconductors and insulators", "design": {"substrate": "ZnO", "film": "W Pm-3n", "fit": 1}, "method": "One abrupt interface between two stoichiometric slabs in vacuum, at 0 K, with the film strained to the substrate. Indices are on the axes of each space group's standard setting. Each crystal was relaxed beforehand in r²SCAN+rVV10 in VASP. The learned potential PET-MAD ranked its faces and endings, and with D3 chose the arrangement, and but for magnetic metals and some other magnets set the film's thinning and inner displacements and each slab's far face, which DFT holds as they are. r²SCAN+rVV10 in our DFT code (PAW, 480 eV, dipole correction) relaxed up to 6 Å on each side of the interface, and the same atoms of each slab alone, for up to three pairs of endings. The values are those of the pair with the highest work of separation less the cost of its two cuts, which is the potential's less what the bare slabs gain in DFT. Band edges are those of the unstrained bulk crystals in HSE06, plus any spin–orbit shift from r²SCAN in VASP, lined up by the atoms' potentials in each slab's middle, and followed to the interface along any field there.", "check_against_measurements": {"summary": "The barriers were compared with published measurements on 249 pairs, whatever face was measured and with a pair's two barriers related by its measured gap, and were 0.45 eV off for electrons and 0.53 for holes (root mean square), with the largest misses on wide gaps. Their differences between two substrates under one metal beat predicting none, though for electrons only narrowly without the gaps of over 5 eV, but those between two metals on one substrate didn't: they were 0.44 eV off against 0.38, though 70% of those measured at 0.2 eV or more had the right sign. The works were compared with those of 62 pairs, mostly from liquid drops on ceramics or glass and then raised by 28% (the median by which the solid metals' calculated surface energies exceed their liquids' measured surface tensions), and were 0.76 J/m² too high on average, most of all on nitrides, SiC and diamond, and their differences were worse than predicting none (1.04 against 0.54 J/m²). The dipole is unchecked. Where two metals' barriers were calculated to differ by 0.65 eV or more, the measured difference was typically a third of that, so a ranking of metals is the calculation's, and may not hold in real contacts. The 25 electron barriers that were calculated at 0.6 eV or less, with 1.5 eV or more for holes, were 0.5 eV too low on average. About a fifth of the library was added after this comparison: most of its magnets, ordered alloys and semimetals, every crystal of over 24 atoms, and those with Pr, Nd or a noble gas. Eleven electron barriers with those metals, seven of them Cr's, were then 0.77 eV off, or 0.43 without Cr on BN, which was 2.2 eV too low. Three more were stopped unfinished.", "properties": {"electron barrier": {"bar": "missed, with an error in a change of substrate of 0.63 eV, against a bar of 0.40 and 1.31 for predicting no change", "least_change_taken_as_resolved": "0.65 eV"}, "hole barrier": {"bar": "missed, with an error in a change of substrate of 0.80 eV, against a bar of 0.40 and 1.71 for predicting no change", "least_change_taken_as_resolved": "0.8 eV"}}, "failed": {"a barrier's change between two metals on one substrate": "an error of 0.44 eV, against a bar of 0.40 and 0.38 for predicting no change", "work of separation": "an error in a change of 1.04 J/m², against a bar of 0.45 and 0.54 for predicting no change"}}, "known_limit": "Against measurements of liquid metals on crystals with a gap, this method's works of separation did worse than predicting no change. They are those of ideal, clean faces, and can be many times the measured ones, above all on diamond, SiC and nitrides.", "warnings": ["Nothing tests how far the two crystals would react in time, or whether this interface could be grown. Other faces, endings or oxygen contents can give very different values."], "caution": "Some of these results are doubtful; see the notes after them.", "substrate": {"formula": "ZnO", "space_group": "P6_3mc", "lattice_lengths_A": [3.232, 3.232, 5.202], "face": "(10-10)", "cells_in_the_ending": 1, "outer_planes_before_relaxing": "ZnO, ZnO at 0.9 Å, ZnO at 2.8 Å", "on_the_relaxed_bare_face": "each element's outermost atom lies at a depth of 0.0 Å for O and 0.3 Å for Zn", "hse06_gap_eV": 2.52, "r2scan_rvv10_gap_without_spin_orbit_coupling_eV": 1.19, "spin_orbit_coupling_included": true, "bare_ionisation_energy_eV": 7.07, "bare_electron_affinity_eV": 4.55}, "film": {"formula": "W", "space_group": "Pm-3n", "lattice_lengths_A": [5.037, 5.037, 5.037], "face": "(100)", "cells_in_the_ending": 1, "outer_planes_before_relaxing": "W, W₃ at 1.3 Å, W at 2.5 Å", "note": "The lattice lengths are the unstrained crystal's, and the bare levels the strained film's.", "bare_work_function_eV": 4.47}, "fit": "2 cells of W(100) on 3 of ZnO(10-10), with [010] along [0001], in 50.4 Å² and 136 atoms; the film is strained by +3.3% and −3.8% in the plane and +0.4% along its normal", "values": {"electron_barrier_eV": 0.07, "hole_barrier_eV": 2.45, "work_of_separation_J_per_m2": 2.9, "shortest_distance_across_A": 1.88, "interface_dipole_eV": -0.15}, "standard_errors": {"electron_barrier_eV": 0.2, "hole_barrier_eV": 0.2, "interface_dipole_eV": 0.2}, "definitions": {"electron_barrier_eV": "The substrate's conduction edge less the Fermi level.", "hole_barrier_eV": "The Fermi level less the substrate's valence edge.", "work_of_separation_J_per_m2": "The energy to part the interface into two relaxed slabs, with the film still strained.", "shortest_distance_across_A": "The shortest distance between an atom of the substrate and one of the film.", "interface_dipole_eV": "How far joining raises the film's levels against the substrate's, from where a common vacuum level puts them.", "standard_errors": "Rough allowances for tied endings, a field in a slab, charge in r²SCAN's bands or a semimetal's gap on the k-mesh. They aren't statistical, and leave out the method's own error."}, "search": ["the learned potential PET-MAD, with D3's dispersion, relaxed 32 placings of 2 pairs of endings, and has a work of separation of 2.72 J/m² for this one", "ZnO ends, before relaxing and in one cell of its face, in ZnO, ZnO at 0.9 Å, ZnO at 2.8 Å", "W ends, before relaxing and in one cell of its face, in W, W₃ at 1.3 Å, W at 2.5 Å"], "other_endings": ["in the same DFT with W ending in W₃, W at 1.3 Å, W₃ at 2.5 Å, which ranks 0.20 J/m² behind: electron barrier −0.03 eV, hole barrier 2.55 eV, dipole +0.63 eV and work of separation 2.80 J/m², with a bare work function of 5.15 eV for W and W–O nearest across (its joined cell's furthest atom, of O, moved 1.31 Å; less sure, for charge in r²SCAN's own bands, a negative barrier and a rearranged joined cell)"], "bonding": "shortest distance across 1.88 Å (W–O, the film's atom first); contacts within 1.17 times their covalent radii and 0.7 Å of both atoms' shortest: W–O 5.9 per nm² at 1.88–2.09 Å, W–Zn 13.9 per nm² at 2.62–3.15 Å", "structure": {"cell_A": [[0.0, 5.202, 0.0], [-9.696, 0.0, 0.0], [0.0, 0.0, 48.0]], "symbols": "Zn O Zn O Zn O Zn O Zn O Zn O Zn O Zn O Zn O Zn O Zn O Zn O Zn O Zn O Zn O Zn O Zn O Zn O Zn O Zn O Zn O Zn O Zn O Zn O Zn O Zn O Zn O Zn O Zn O Zn O Zn O Zn O Zn O Zn O Zn O Zn O Zn O Zn O Zn O Zn O Zn O Zn O Zn O Zn O Zn O Zn O Zn O Zn O W W W W W W W W W W W W W W W W W W W W W W W W W W W W W W W W W W W W W W W W", "substrate_atoms": 96, "positions_from_the_learned_potential_A": [[-4.86, 5.03, 7.68], [-4.85, 3.22, 7.36], [-3.23, 2.61, 8.16], [-3.24, 0.64, 8.29], [-3.23, 5.19, 10.19], [-3.23, 3.23, 10.11], [-4.85, 2.62, 11.03], [-4.85, 0.64, 11.06], [-4.85, 0.0, 12.92], [-4.85, 3.23, 12.92], [-3.23, 2.6, 13.85], [-3.23, 0.63, 13.85], [-3.23, 0.0, 15.72], [-3.23, 3.23, 15.72], [-4.85, 2.6, 16.65], [-4.85, 0.63, 16.65], [-4.85, 0.0, 18.52], [-4.85, 3.23, 18.52], [-3.23, 2.6, 19.45], [-3.23, 0.63, 19.45], [-3.23, 0.0, 21.32], [-3.23, 3.23, 21.32], [-4.85, 2.6, 22.25], [-4.85, 0.63, 22.25], [-4.79, 5.16, 24.05], [-4.83, 3.2, 24.13], [-6.46, 2.56, 25.02], [-6.47, 0.62, 24.84], [-3.43, 5.17, 26.92], [-3.31, 3.2, 26.99], [-4.9, 2.72, 28.12], [-5.09, 0.62, 27.77], [-1.62, 5.03, 7.68], [-1.62, 3.22, 7.36], [-0.0, 2.61, 8.16], [-0.01, 0.64, 8.29], [-0.0, 5.19, 10.19], [-0.0, 3.23, 10.11], [-1.62, 2.62, 11.03], [-1.62, 0.64, 11.06], [-1.62, 0.0, 12.92], [-1.62, 3.23, 12.92], [-0.0, 2.6, 13.85], [-0.0, 0.63, 13.85], [-0.0, 0.0, 15.72], [-0.0, 3.23, 15.72], [-1.62, 2.6, 16.65], [-1.62, 0.63, 16.65], [-1.62, 0.0, 18.52], [-1.62, 3.23, 18.52], [-0.0, 2.6, 19.45], [-0.0, 0.63, 19.45], [-0.0, 0.0, 21.32], [-0.0, 3.23, 21.32], [-1.62, 2.6, 22.25], [-1.62, 0.63, 22.25], [-1.61, 5.2, 24.13], [-1.61, 3.21, 24.16], [-3.23, 2.58, 25.09], [-3.25, 0.6, 25.08], [-9.5, 5.17, 26.92], [-9.61, 3.2, 26.99], [-1.61, 2.83, 27.93], [-1.62, 0.61, 27.59], [-8.09, 5.03, 7.68], [-8.08, 3.22, 7.36], [-6.47, 2.61, 8.16], [-6.47, 0.64, 8.29], [-6.47, 5.19, 10.19], [-6.47, 3.23, 10.11], [-8.08, 2.62, 11.03], [-8.08, 0.64, 11.06], [-8.08, 0.0, 12.92], [-8.08, 3.23, 12.92], [-6.46, 2.6, 13.85], [-6.46, 0.63, 13.85], [-6.46, 0.0, 15.72], [-6.46, 3.23, 15.72], [-8.08, 2.6, 16.65], [-8.08, 0.63, 16.65], [-8.08, 0.0, 18.52], [-8.08, 3.23, 18.52], [-6.46, 2.6, 19.45], [-6.46, 0.63, 19.45], [-6.46, 0.0, 21.32], [-6.46, 3.23, 21.32], [-8.08, 2.6, 22.25], [-8.08, 0.63, 22.25], [-8.14, 5.16, 24.05], [-8.09, 3.2, 24.13], [-9.69, 2.58, 25.09], [-9.68, 0.6, 25.09], [-6.46, 5.05, 26.54], [-6.46, 3.16, 26.9], [-8.02, 2.72, 28.13], [-7.84, 0.62, 27.77], [-1.6, 2.99, 40.64], [-4.03, 1.69, 40.5], [-4.03, 4.29, 40.51], [-1.6, 0.38, 39.63], [-4.03, 0.39, 38.15], [-2.81, 2.99, 38.16], [-0.4, 2.99, 38.17], [-1.61, 0.39, 36.98], [-1.61, 2.99, 35.68], [-4.03, 1.69, 35.68], [-4.04, 4.29, 35.68], [-1.61, 0.39, 34.45], [-4.04, 0.39, 33.18], [-2.82, 2.99, 33.18], [-0.4, 2.99, 33.18], [-1.61, 0.39, 31.98], [-1.61, 2.99, 30.59], [-4.0, 1.68, 30.75], [-4.0, 4.28, 30.74], [-1.61, 0.38, 29.47], [-6.45, 2.99, 40.64], [-8.87, 1.69, 40.5], [-8.87, 4.29, 40.51], [-6.45, 0.38, 39.63], [-8.88, 0.39, 38.15], [-7.66, 2.99, 38.16], [-5.25, 2.99, 38.17], [-6.46, 0.39, 36.98], [-6.46, 2.99, 35.68], [-8.88, 1.69, 35.68], [-8.88, 4.29, 35.68], [-6.46, 0.39, 34.41], [-8.87, 0.39, 33.18], [-7.66, 2.99, 33.14], [-5.25, 2.99, 33.13], [-6.46, 0.4, 31.84], [-6.45, 3.02, 30.48], [-8.9, 1.67, 30.76], [-8.9, 4.28, 30.75], [-6.46, 0.42, 29.3]], "relaxed_positions_A": [[-4.86, 5.03, 7.68], [-4.85, 3.22, 7.36], [-3.23, 2.61, 8.16], [-3.24, 0.64, 8.29], [-3.23, 5.19, 10.19], [-3.23, 3.23, 10.11], [-4.85, 2.62, 11.03], [-4.85, 0.64, 11.06], [-4.85, 0.0, 12.92], [-4.85, 3.23, 12.92], [-3.23, 2.6, 13.85], [-3.23, 0.63, 13.85], [-3.23, 0.0, 15.72], [-3.23, 3.23, 15.72], [-4.85, 2.6, 16.65], [-4.85, 0.63, 16.65], [-4.85, 0.0, 18.52], [-4.85, 3.23, 18.52], [-3.23, 2.6, 19.45], [-3.23, 0.63, 19.45], [-3.23, 0.0, 21.32], [-3.23, 3.23, 21.32], [-4.85, 2.6, 22.25], [-4.85, 0.63, 22.25], [-4.79, 5.16, 24.06], [-4.83, 3.2, 24.12], [-6.46, 2.56, 25.04], [-6.46, 0.62, 24.83], [-3.45, 5.18, 26.93], [-3.32, 3.22, 26.97], [-4.91, 2.72, 28.14], [-5.1, 0.64, 27.78], [-1.62, 5.03, 7.68], [-1.62, 3.22, 7.36], [-0.0, 2.61, 8.16], [-0.01, 0.64, 8.29], [-0.0, 5.19, 10.19], [-0.0, 3.23, 10.11], [-1.62, 2.62, 11.03], [-1.62, 0.64, 11.06], [-1.62, 0.0, 12.92], [-1.62, 3.23, 12.92], [0.0, 2.6, 13.85], [0.0, 0.63, 13.85], [0.0, 0.0, 15.72], [0.0, 3.23, 15.72], [-1.62, 2.6, 16.65], [-1.62, 0.63, 16.65], [-1.62, 0.0, 18.52], [-1.62, 3.23, 18.52], [0.0, 2.6, 19.45], [0.0, 0.63, 19.45], [0.0, 0.0, 21.32], [0.0, 3.23, 21.32], [-1.62, 2.6, 22.25], [-1.62, 0.63, 22.25], [-1.61, 5.2, 24.15], [-1.61, 3.21, 24.15], [-3.24, 2.59, 25.11], [-3.25, 0.6, 25.08], [-9.47, 5.18, 26.93], [-9.6, 3.22, 26.97], [-1.61, 2.88, 27.95], [-1.61, 0.61, 27.56], [-8.09, 5.03, 7.68], [-8.08, 3.22, 7.36], [-6.47, 2.61, 8.16], [-6.47, 0.64, 8.29], [-6.47, 5.19, 10.19], [-6.47, 3.23, 10.11], [-8.08, 2.62, 11.03], [-8.08, 0.64, 11.06], [-8.08, 0.0, 12.92], [-8.08, 3.23, 12.92], [-6.46, 2.6, 13.85], [-6.46, 0.63, 13.85], [-6.46, 0.0, 15.72], [-6.46, 3.23, 15.72], [-8.08, 2.6, 16.65], [-8.08, 0.63, 16.65], [-8.08, 0.0, 18.52], [-8.08, 3.23, 18.52], [-6.46, 2.6, 19.45], [-6.46, 0.63, 19.45], [-6.46, 0.0, 21.32], [-6.46, 3.23, 21.32], [-8.08, 2.6, 22.25], [-8.08, 0.63, 22.25], [-8.14, 5.16, 24.06], [-8.09, 3.2, 24.12], [-9.69, 2.59, 25.11], [-9.68, 0.6, 25.08], [-6.46, 5.07, 26.56], [-6.46, 3.18, 26.9], [-8.02, 2.72, 28.14], [-7.82, 0.64, 27.78], [-1.6, 3.0, 40.66], [-4.03, 1.69, 40.51], [-4.03, 4.3, 40.52], [-1.6, 0.39, 39.64], [-4.03, 0.4, 38.17], [-2.81, 3.0, 38.18], [-0.4, 3.0, 38.18], [-1.61, 0.4, 36.99], [-1.61, 3.0, 35.69], [-4.03, 1.7, 35.69], [-4.04, 4.3, 35.69], [-1.61, 0.4, 34.46], [-4.05, 0.39, 33.2], [-2.82, 3.0, 33.15], [-0.4, 3.0, 33.15], [-1.61, 0.39, 31.98], [-1.61, 3.01, 30.57], [-4.0, 1.68, 30.74], [-4.0, 4.3, 30.72], [-1.61, 0.43, 29.44], [-6.45, 3.0, 40.66], [-8.88, 1.69, 40.51], [-8.87, 4.3, 40.52], [-6.45, 0.39, 39.64], [-8.88, 0.4, 38.17], [-7.66, 3.0, 38.18], [-5.25, 3.0, 38.18], [-6.46, 0.4, 36.99], [-6.46, 3.0, 35.69], [-8.88, 1.7, 35.69], [-8.88, 4.3, 35.69], [-6.46, 0.4, 34.45], [-8.87, 0.39, 33.2], [-7.66, 3.0, 33.13], [-5.26, 3.0, 33.13], [-6.46, 0.4, 31.87], [-6.46, 3.02, 30.5], [-8.92, 1.68, 30.74], [-8.92, 4.3, 30.72], [-6.46, 0.45, 29.36]], "largest_force_eV_per_A": 0.047}, "notes_on_the_results": {"warnings": ["The Fermi level has reached r²SCAN's own conduction band, whose carriers hold it back, so the barriers are less sure. The edges are read just behind the relaxed atoms."]}, "run_times": ["structure search with the learned potential PET-MAD and D3 (136 atoms): 229 s on 16 vCPUs (AMD EPYC).", "r²SCAN+rVV10 potentials and edges of a bulk crystal in our DFT code (4 atoms): 4 s on 16 vCPUs (AMD EPYC).", "HSE06 band edges of a bulk crystal in our DFT code (4 atoms): 13 s on 16 vCPUs (Intel Xeon).", "r²SCAN+rVV10 relaxation of a slab in our DFT code, 6 runs (40 to 136 atoms): 38 to 1,050 s each on 16 vCPUs (AMD EPYC, Intel Xeon).", "r²SCAN+rVV10 single point of a slab in our DFT code, 5 runs (40 to 136 atoms): 33 to 485 s each on 16 vCPUs (AMD EPYC, Intel Xeon)."]}